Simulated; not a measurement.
{"series": "Pairs of Ge on a site of Ga with a defect on a site of N in wurtzite GaN, at the charge 0", "what_changes": "the partner", "about": "These values are gathered from the members' own records, and the series may have further members that aren't given here. A pair of members is compared in the methods that have both. The methods disagree on it if two put it in opposite orders, each by more than any stated margin, and it's otherwise too close to tell if one is within that margin. Signs are counted likewise. A percentage is null where the mean size is within the margin. Agreement between methods doesn't show that they're right.", "quantities": [{"quantity": "the relaxation volume, in Å³", "methods_and_checks": ["Plane-wave PAW DFT, from supercells' stresses, with each method on its own lattice. Against measurements, and as a share of their mean size, HSE06 missed the volumes of 12 dopants in Si, Ge, GaAs and diamond by 20% on average, the pressure shifts of 16 levels in Si, Ge, GaAs and InP by 19%, and the traceless dipoles of 6 defects in Si and diamond by 26%, with every clear sign right. Most of those levels' shifts are largely the band's own. No other host was checked, and so no oxide or nitride."], "members": [{"member": "O on a site of N", "HSE06": 4.5, "DD-r²SCAN": 4.3, "r²SCAN": 4.7}, {"member": "a vacancy of N", "HSE06": -0.8, "DD-r²SCAN": -1.1, "r²SCAN": -0.9}], "agreement": {"margin": 0.7, "all methods": {"on_each_member's_sign": {"agree": 2, "disagree": 0}, "on_each_pair's_order": {"agree": 1, "disagree": 0}}, "DD-r²SCAN against HSE06": {"on_each_member's_sign": {"agree": 2, "disagree": 0}, "on_each_pair's_order": {"agree": 1, "disagree": 0}, "mean_difference": -0.25, "mean_absolute_difference_as_percent_of_the_mean_size": 9.4, "mean_absolute_difference_in_changes_between_members_as_percent_of_their_mean_size": 1.9}, "r²SCAN against HSE06": {"on_each_member's_sign": {"agree": 2, "disagree": 0}, "on_each_pair's_order": {"agree": 1, "disagree": 0}, "mean_difference": 0.05, "mean_absolute_difference_as_percent_of_the_mean_size": 5.7, "mean_absolute_difference_in_changes_between_members_as_percent_of_their_mean_size": 5.7}}}]}